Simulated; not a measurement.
{"material": "amorphous Y₃₆Si₃₄Al₃₀ oxide", "family": "silicate, aluminate and oxynitride glasses", "design": {"Al": 30, "Mg": 0, "Sr": 0, "La": 0, "Y": 36, "Sc": 0, "Ta": 0, "Ti": 0, "nitrogen": 0}, "nominal_atomic_percent": {"Y": 13.48, "Si": 12.73, "Al": 11.24, "O": 62.55}, "method": "One small cell of this glass, which a learned potential quenched from the melt. r²SCAN in the DFT code relaxed the atoms without spin, in a cell whose volume the potential had set, and HSE06 was run on the result. A gap lies between a cell's highest filled and lowest empty levels at Γ, so tail and defect states count. The formation energy is from the elements' crystals and O₂ and N₂ molecules, with no correction. The quench is many orders of magnitude faster than any real melt's, and the glass has no hydrogen or pores, so a deposited film may be denser or lighter. This composition may crystallise or unmix when it is really melted.", "check_against_measurements": "None of these values has been checked against measurements.", "atoms_in_the_cell": {"Al": 9, "O": 50, "Si": 10, "Y": 11}, "shows_crystalline_order": false, "formation_energy_ev_per_atom": -3.317, "r2scan_gap_ev": 4.361, "hse06_gap_ev": 5.406, "relaxation": {"converged": true, "steps": 8, "energy_change_ev": -0.117, "largest_force_left_ev_per_angstrom": 0.026}, "structure_from_the_learned_potential": {"cubic_cell_side_angstrom": 10.17, "positions_angstrom": {"Al": [[10.156, 4.913, 0.97], [7.917, 5.15, 6.386], [1.749, 4.268, 3.132], [7.605, 2.095, 6.074], [1.171, 8.813, 4.092], [6.238, 1.661, 8.826], [9.451, 4.108, 4.219], [2.286, 2.578, 5.282], [5.615, 3.328, 1.047]], "O": [[9.26, 3.78, 9.946], [5.295, 0.86, 3.222], [10.074, 0.725, 8.697], [4.17, 5.277, 8.05], [3.509, 1.072, 5.071], [2.842, 5.562, 3.683], [1.665, 1.58, 0.434], [4.914, 2.652, 8.236], [2.269, 7.056, 8.507], [3.934, 2.766, 0.872], [4.676, 7.685, 8.99], [5.845, 10.11, 9.091], [2.485, 3.396, 8.829], [1.495, 1.728, 6.628], [3.908, 7.609, 6.512], [0.483, 5.161, 7.904], [0.741, 6.383, 0.21], [7.889, 5.206, 8.117], [0.058, 4.93, 2.738], [2.956, 2.961, 3.548], [5.985, 2.327, 5.314], [6.333, 5.478, 5.77], [5.659, 4.273, 2.51], [7.755, 7.079, 2.869], [4.002, 9.711, 1.236], [0.798, 9.313, 0.629], [8.962, 5.746, 4.944], [2.704, 8.249, 3.43], [8.232, 9.844, 1.941], [6.789, 8.107, 0.257], [8.639, 3.563, 6.02], [5.06, 6.855, 3.764], [8.557, 0.742, 5.521], [6.418, 4.557, 0.02], [8.438, 5.891, 0.626], [2.391, 9.883, 8.863], [10.089, 7.827, 3.358], [0.924, 3.628, 4.698], [3.902, 6.741, 1.532], [0.931, 8.922, 5.833], [8.558, 2.864, 3.418], [9.851, 7.78, 8.486], [7.623, 1.908, 7.815], [1.119, 0.304, 3.491], [6.455, 1.946, 0.412], [7.003, 8.221, 7.664], [1.666, 4.029, 1.194], [5.544, 9.865, 5.694], [3.425, 3.652, 6.222], [8.208, 8.128, 5.267]], "Si": [[3.767, 6.821, 7.888], [5.164, 0.976, 4.834], [0.676, 6.525, 8.7], [6.133, 8.516, 8.967], [7.957, 4.789, 9.654], [1.096, 0.301, 9.68], [3.794, 3.699, 7.809], [2.483, 2.994, 0.246], [8.776, 7.17, 4.098], [3.56, 6.905, 3.128]], "Y": [[6.158, 0.003, 1.338], [4.893, 4.401, 4.513], [3.054, 0.923, 2.583], [10.138, 2.955, 7.798], [5.994, 7.755, 5.618], [9.162, 0.903, 3.426], [2.798, 8.216, 0.341], [2.594, 9.921, 6.707], [9.127, 8.044, 1.031], [9.084, 9.272, 7.008], [6.186, 6.262, 1.659]]}}, "structure_relaxed_by_dft": {"cubic_cell_side_angstrom": 10.17, "positions_angstrom": {"Al": [[10.149, 4.906, 0.961], [7.92, 5.145, 6.386], [1.741, 4.304, 3.134], [7.578, 2.086, 6.058], [1.21, 8.858, 4.093], [6.226, 1.648, 8.826], [9.434, 4.107, 4.2], [2.272, 2.62, 5.285], [5.613, 3.323, 1.053]], "O": [[9.238, 3.785, 9.953], [5.296, 0.738, 3.282], [10.062, 0.723, 8.697], [4.227, 5.222, 8.129], [3.457, 1.139, 5.039], [2.83, 5.614, 3.663], [1.65, 1.574, 0.439], [4.878, 2.581, 8.202], [2.297, 7.012, 8.483], [3.931, 2.751, 0.899], [4.679, 7.685, 8.976], [5.857, 10.096, 9.097], [2.486, 3.381, 8.852], [1.487, 1.757, 6.637], [3.961, 7.461, 6.488], [0.511, 5.1, 7.892], [0.734, 6.362, 0.178], [7.904, 5.194, 8.117], [0.053, 4.965, 2.728], [2.988, 3.038, 3.561], [5.956, 2.305, 5.304], [6.345, 5.508, 5.766], [5.669, 4.264, 2.52], [7.777, 7.074, 2.895], [3.965, 9.743, 1.201], [0.798, 9.289, 0.593], [8.982, 5.743, 4.95], [2.755, 8.303, 3.455], [8.218, 9.838, 1.937], [6.775, 8.112, 0.261], [8.623, 3.549, 6.004], [5.071, 6.855, 3.762], [8.527, 0.733, 5.513], [6.41, 4.55, 0.018], [8.419, 5.906, 0.625], [2.38, 9.892, 8.847], [10.113, 7.849, 3.394], [0.904, 3.615, 4.655], [3.919, 6.791, 1.535], [1.006, 9.0, 5.833], [8.539, 2.88, 3.382], [9.895, 7.726, 8.39], [7.599, 1.918, 7.805], [1.124, 0.322, 3.43], [6.443, 1.936, 0.413], [7.012, 8.213, 7.66], [1.656, 4.022, 1.2], [5.328, 9.875, 5.835], [3.406, 3.686, 6.244], [8.231, 8.128, 5.285]], "Si": [[3.797, 6.757, 7.896], [5.104, 0.967, 4.877], [0.703, 6.476, 8.672], [6.143, 8.506, 8.962], [7.948, 4.804, 9.66], [1.093, 0.297, 9.671], [3.782, 3.677, 7.827], [2.481, 2.984, 0.261], [8.811, 7.173, 4.124], [3.572, 6.944, 3.125]], "Y": [[6.143, 10.155, 1.335], [4.843, 4.449, 4.516], [3.067, 0.951, 2.59], [10.087, 2.935, 7.793], [6.006, 7.779, 5.625], [9.158, 0.921, 3.422], [2.808, 8.23, 0.297], [2.713, 9.978, 6.716], [9.118, 8.064, 1.072], [9.171, 9.283, 6.994], [6.202, 6.239, 1.679]]}}, "run_times": ["a learned potential's quench at 7 K/ps in LAMMPS, 4 melts to a run, 4 runs (398 to 403 atoms): 4,131 to 4,655 s each on 4 vCPUs (AMD EPYC).", "a learned potential's quench of 6 small cells in LAMMPS (80 atoms): 230 s on 4 vCPUs (AMD EPYC).", "r²SCAN relaxation, 6 runs (80 to 83 atoms): 24 to 59 s each on 16 vCPUs (AMD EPYC, Intel Xeon).", "r²SCAN single point, 6 runs (80 to 83 atoms): 7 to 15 s each on 16 vCPUs (AMD EPYC, Intel Xeon).", "HSE06 single point, 6 runs (80 to 83 atoms): 12 to 36 s each on 16 vCPUs (AMD EPYC, Intel Xeon)."]}